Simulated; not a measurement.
{"series": "Adsorption of SiMe3(NMe2) on hydroxylated Al₂O₃, beyond DFT", "what_changes": "its form and face", "about": "These values are gathered from the members' own records, and the series may have further members that aren't given here. A pair of members is compared in the methods that have both. The methods disagree on it if two put it in opposite orders, each by more than any stated margin, and it's otherwise too close to tell if one is within that margin. Signs are counted likewise. A percentage is null where the mean size is within the margin. Agreement between methods doesn't show that they're right.", "quantities": [{"quantity": "adsorption energy, in eV", "methods_and_checks": ["Plane-wave PAW DFT, with one adsorbate in a periodic slab's cell. A learned potential proposed the poses, r²SCAN+rVV10 relaxed the best, and the other functionals took its lowest structure, which they relaxed again on metals and left as it was elsewhere, so another form may be lower in them. Each value is for the lowest structure found in which the adsorbate stays whole, counted from the clean slab and the free adsorbate, and is negative for binding. A member that reacted in every start, or in effect in its lowest structure, is missing. Reactions weren't searched for and no barrier was calculated, so a member with no remark on a lower product may be only metastable too. Members can also differ in their cell, as each one's coverage shows, and unlike surfaces in their slab's thickness and in how fully they're ended. The methods beyond DFT are single points on r²SCAN+rVV10's structures. The RPA takes the whole slab and PBEsol's orbitals, and rSE adds renormalised single excitations. A CCSD(T)-corrected value is RPA+rSE's on the slab, or failing that r²SCAN+rVV10's, plus CCSD(T)'s difference from it on a capped cluster."], "members": [{"member": "hydroxylated α-Al₂O₃(0001), with 15.3 bridging OH per nm²", "note": "0.7 per nm²; hydrogen-bonded; in r²SCAN+rVV10 its class is unchecked against measurements; in RPA+rSE its class is unchecked against measurements", "RPA+rSE": -0.73, "RPA": -0.52, "r²SCAN+rVV10": -0.82, "rev-vdW-DF2": -0.74, "RPBE-D3": -0.88, "HSE06-D3": -0.9, "ωB97M-V": -0.86}, {"member": "amorphous Al₂O₃ with 7.2 OH per nm²", "note": "0.9 per nm²; N bonded to the surface's Al at 2.12 Å; counted from a metastable form of the clean slab; in r²SCAN+rVV10 its class is unchecked against measurements; in RPA+rSE its class is unchecked against measurements", "RPA+rSE": -1.2, "RPA": -0.85, "r²SCAN+rVV10": -1.18, "rev-vdW-DF2": -1.04, "RPBE-D3": -1.13, "HSE06-D3": -1.15, "ωB97M-V": -1.3}], "agreement": {"margin": 0.05, "all methods": {"on_each_member's_sign": {"agree": 2, "disagree": 0}, "on_each_pair's_order": {"agree": 1, "disagree": 0}}, "RPA against RPA+rSE": {"on_each_member's_sign": {"agree": 2, "disagree": 0}, "on_each_pair's_order": {"agree": 1, "disagree": 0}, "mean_difference": 0.28, "mean_absolute_difference_as_percent_of_the_mean_size": 29.0, "mean_absolute_difference_in_changes_between_members_as_percent_of_their_mean_size": 29.8}, "r²SCAN+rVV10 against RPA+rSE": {"on_each_member's_sign": {"agree": 2, "disagree": 0}, "on_each_pair's_order": {"agree": 1, "disagree": 0}, "mean_difference": -0.035, "mean_absolute_difference_as_percent_of_the_mean_size": 5.7, "mean_absolute_difference_in_changes_between_members_as_percent_of_their_mean_size": 23.4}, "rev-vdW-DF2 against RPA+rSE": {"on_each_member's_sign": {"agree": 2, "disagree": 0}, "on_each_pair's_order": {"agree": 1, "disagree": 0}, "mean_difference": 0.075, "mean_absolute_difference_as_percent_of_the_mean_size": 8.8, "mean_absolute_difference_in_changes_between_members_as_percent_of_their_mean_size": 36.2}, "RPBE-D3 against RPA+rSE": {"on_each_member's_sign": {"agree": 2, "disagree": 0}, "on_each_pair's_order": {"agree": 1, "disagree": 0}, "mean_difference": -0.04, "mean_absolute_difference_as_percent_of_the_mean_size": 11.4, "mean_absolute_difference_in_changes_between_members_as_percent_of_their_mean_size": 46.8}, "HSE06-D3 against RPA+rSE": {"on_each_member's_sign": {"agree": 2, "disagree": 0}, "on_each_pair's_order": {"agree": 1, "disagree": 0}, "mean_difference": -0.06, "mean_absolute_difference_as_percent_of_the_mean_size": 11.4, "mean_absolute_difference_in_changes_between_members_as_percent_of_their_mean_size": 46.8}, "ωB97M-V against RPA+rSE": {"on_each_member's_sign": {"agree": 2, "disagree": 0}, "on_each_pair's_order": {"agree": 1, "disagree": 0}, "mean_difference": -0.115, "mean_absolute_difference_as_percent_of_the_mean_size": 11.9, "mean_absolute_difference_in_changes_between_members_as_percent_of_their_mean_size": 6.4}}}]}